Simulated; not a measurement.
{"material": "Fm-3m Rb₂SnCl₆(110) on Pm-3m Ca₃BiN(110)", "family": "junctions of semiconductors and insulators", "design": {"substrate": "Ca3BiN", "film": "Rb2SnCl6", "fit": 1}, "method": "One abrupt interface between two stoichiometric slabs in vacuum, at 0 K, with the film strained to the substrate. Indices are on the axes of each space group's standard setting. Each crystal was relaxed beforehand in r²SCAN+rVV10 in VASP. The learned potential PET-MAD ranked its faces and endings, and with D3 chose the arrangement, and but for magnetic metals and some other magnets set the film's thinning and inner displacements and each slab's far face, which DFT holds as they are. r²SCAN+rVV10 in our DFT code (PAW, 480 eV, dipole correction) relaxed up to 6 Å on each side of the interface, and the same atoms of each slab alone, for up to three pairs of endings. The values are those of the pair with the highest work of separation less the cost of its two cuts, which is the potential's less what the bare slabs gain in DFT. Band edges are those of the unstrained bulk crystals in HSE06, plus any spin–orbit shift, lined up by the atoms' potentials in each slab's middle, and followed to the interface along any field there. The spin–orbit shifts of Ca₃BiN are HSE06's own, on that build. They're how far the whole zone's edges move, against the mean potential, when the coupling is turned on. The spin–orbit shifts of Rb₂SnCl₆ are from r²SCAN in VASP.", "check_against_measurements": {"summary": "The valence offsets were compared with published measurements on 103 pairs, whatever face was measured, and the conduction offsets on 40, many of them derived from measured gaps. They were 0.91 and 0.93 eV off (root mean square). Half of the valence offsets were within 0.38 eV, but 19 missed by over 1 eV, and the worst by 3.9 eV. Sorted afterwards, those with a face that is said to be made neutral by a partly filled plane, or with a warning of a field, did no better than predicting no change, and those with a gap of over 6 eV were about 1.2 eV off. The work and the dipole are unchecked. About a fifth of the library was added after this comparison: most of its magnets, ordered alloys and semimetals, every crystal of over 24 atoms, and those with Pr, Nd or a noble gas.", "properties": {"valence offset": {"bar": "missed, with a mean error in a change of 0.92 eV, against a bar of 0.35 and 1.76 for predicting no change", "least_change_taken_as_resolved": "0.95 eV"}, "conduction offset": {"bar": "missed, with a mean error in a change of 0.70 eV, against a bar of 0.35 and 1.42 for predicting no change", "least_change_taken_as_resolved": "0.95 eV"}}}, "known_limit": "Our DFT code often warns that a k-mesh, which is shifted off Γ, lacks the crystal's symmetry. For 107 bulk crystals with that warning, the HSE06 gaps were within 0.1 eV of VASP's. Its effect on the slabs is untested.", "warnings": ["Nothing tests how far the two crystals would react in time, or whether this interface could be grown. Other faces, endings or oxygen contents can give very different values."], "caution": "Some of these results are doubtful; see the notes after them.", "substrate": {"formula": "Ca3BiN", "space_group": "Pm-3m", "lattice_lengths_A": [4.877, 4.877, 4.877], "face": "(110)", "cells_in_the_ending": 1, "outer_planes_before_relaxing": "Ca, CaBiN at 1.7 Å (the cut goes through a plane of Ca₂, and leaves it partly filled, with Ca)", "on_the_relaxed_bare_face": "each element's outermost atom lies at a depth of 0.0 Å for Ca, 1.3 Å for Bi and 1.4 Å for N", "hse06_gap_eV": 0.6, "r2scan_rvv10_gap_without_spin_orbit_coupling_eV": 0.7, "spin_orbit_coupling_included": true, "bare_ionisation_energy_eV": 1.74, "bare_electron_affinity_eV": 1.13}, "film": {"formula": "Rb2SnCl6", "space_group": "Fm-3m", "lattice_lengths_A": [10.023, 10.023, 10.023], "face": "(110)", "cells_in_the_ending": 1, "outer_planes_before_relaxing": "Cl₂, Rb₂SnCl₂ at 1.7 Å (the cut goes through a plane of Cl₄, and leaves it partly filled, with Cl₂)", "on_the_relaxed_bare_face": "each element's outermost atom lies at a depth of 0.0 Å for Cl, 1.6 Å for Sn and 1.9 Å for Rb", "note": "The lattice lengths are the unstrained crystal's, and the bare levels the strained film's.", "hse06_gap_eV": 3.78, "r2scan_rvv10_gap_without_spin_orbit_coupling_eV": 2.93, "spin_orbit_coupling_included": true, "bare_ionisation_energy_eV": 8.33, "bare_electron_affinity_eV": 4.55}, "fit": "1 cell of Rb₂SnCl₆(110) on 2 of Ca₃BiN(110), with [1-10] along [1-10], in 67.3 Å² and 124 atoms; the film is strained by −2.7% and −2.7% in the plane and +2.3% along its normal", "values": {"valence_offset_eV": -3.86, "conduction_offset_eV": -0.69, "work_of_separation_J_per_m2": 1.31, "shortest_distance_across_A": 2.69, "interface_dipole_eV": 2.73, "alignment": "a broken gap (type III), with the lower conduction edge in Rb₂SnCl₆ and the higher valence edge in Ca₃BiN"}, "standard_errors": {"valence_offset_eV": 0.2, "conduction_offset_eV": 0.2, "interface_dipole_eV": 0.2}, "definitions": {"valence_offset_eV": "The film's valence edge less the substrate's.", "conduction_offset_eV": "The film's conduction edge less the substrate's.", "work_of_separation_J_per_m2": "The energy to part the interface into two relaxed slabs, with the film still strained.", "shortest_distance_across_A": "The shortest distance between an atom of the substrate and one of the film.", "interface_dipole_eV": "How far joining raises the film's levels against the substrate's, from where a common vacuum level puts them.", "standard_errors": "Rough allowances for tied endings, a field in a slab, charge in r²SCAN's bands or a semimetal's gap on the k-mesh. They aren't statistical, and leave out the method's own error."}, "search": ["the learned potential PET-MAD, with D3's dispersion, relaxed 32 placings, and has a work of separation of 1.46 J/m² for this one", "Ca₃BiN ends, before relaxing and in one cell of its face, in Ca, CaBiN at 1.7 Å (the cut goes through a plane of Ca₂, and leaves it partly filled, with Ca)", "Rb₂SnCl₆ ends, before relaxing and in one cell of its face, in Cl₂, Rb₂SnCl₂ at 1.7 Å (the cut goes through a plane of Cl₄, and leaves it partly filled, with Cl₂)"], "other_endings": [], "bonding": "shortest distance across 2.69 Å (Cl–Ca, the film's atom first); contacts within 1.17 times their covalent radii and 0.7 Å of both atoms' shortest: Cl–Ca 11.9 per nm² at 2.69–3.06 Å", "structure": {"cell_A": [[0.0, 6.897, 0.0], [-9.754, 0.0, 0.0], [0.0, 0.0, 60.48]], "symbols": "Ca Ca Bi N Ca Ca Ca Bi N Ca Ca Ca Bi N Ca Ca Ca Bi N Ca Ca Ca Bi N Ca Ca Ca Bi N Ca Ca Ca Bi N Ca Ca Ca Bi N Ca Ca Ca Bi N Ca Ca Ca Bi N Ca Ca Ca Bi N Ca Ca Ca Bi N Ca Ca Ca Bi N Ca Ca Ca Bi N Ca Cl Cl Rb Rb Sn Cl Cl Cl Cl Cl Cl Rb Rb Sn Cl Cl Cl Cl Cl Cl Rb Rb Sn Cl Cl Cl Cl Cl Cl Rb Rb Sn Cl Cl Cl Cl Cl Cl Rb Rb Sn Cl Cl Cl Cl Cl Cl Rb Rb Sn Cl Cl Cl Cl", "substrate_atoms": 70, "positions_from_the_learned_potential_A": [[-2.44, 5.34, 6.92], [-4.88, 3.28, 8.24], [-4.88, 6.81, 8.27], [-2.44, 3.6, 8.28], [-2.44, 1.62, 9.8], [-2.44, 5.09, 10.11], [-4.88, 0.01, 11.69], [-4.88, 3.4, 11.71], [-2.44, 0.01, 11.71], [-2.44, 5.17, 13.4], [-2.44, 1.72, 13.4], [-4.88, 3.45, 15.13], [-4.88, 0.0, 15.13], [-2.44, 3.45, 15.13], [-2.44, 1.72, 16.85], [-2.44, 5.17, 16.85], [-4.88, 0.0, 18.57], [-4.88, 3.45, 18.57], [-2.44, 0.0, 18.57], [-2.44, 5.17, 20.3], [-2.44, 1.72, 20.3], [-4.88, 3.45, 22.02], [-4.88, 0.0, 22.02], [-2.44, 3.45, 22.02], [-2.44, 1.72, 23.75], [-2.44, 5.17, 23.75], [-4.88, 0.02, 25.47], [-4.88, 3.41, 25.39], [-2.44, 0.0, 25.37], [-2.44, 5.12, 27.12], [-2.42, 1.65, 27.36], [-4.88, 3.22, 29.0], [-4.88, 6.79, 28.76], [-2.45, 3.55, 28.78], [-2.52, 5.13, 30.52], [-7.32, 5.34, 6.92], [-9.75, 3.28, 8.24], [-0.0, 6.81, 8.27], [-7.32, 3.6, 8.28], [-7.31, 1.62, 9.8], [-7.31, 5.09, 10.11], [-9.75, 0.01, 11.69], [-0.0, 3.4, 11.71], [-7.32, 0.01, 11.71], [-7.32, 5.17, 13.4], [-7.32, 1.72, 13.4], [0.0, 3.45, 15.13], [0.0, 0.0, 15.13], [-7.32, 3.45, 15.13], [-7.32, 1.72, 16.85], [-7.32, 5.17, 16.85], [0.0, 0.0, 18.57], [0.0, 3.45, 18.57], [-7.32, 0.0, 18.57], [-7.32, 5.17, 20.3], [-7.32, 1.72, 20.3], [0.0, 3.45, 22.02], [0.0, 0.0, 22.02], [-7.32, 3.45, 22.02], [-7.32, 1.72, 23.75], [-7.32, 5.17, 23.75], [-9.75, 0.01, 25.47], [-0.0, 3.41, 25.39], [-7.32, 0.0, 25.37], [-7.32, 5.12, 27.12], [-7.33, 1.65, 27.36], [-9.75, 3.29, 29.02], [-0.01, 6.81, 28.81], [-7.31, 3.55, 28.78], [-7.24, 5.14, 30.52], [-4.9, 1.32, 53.55], [-4.89, 4.84, 53.56], [-2.56, 6.53, 51.68], [-7.22, 6.53, 51.68], [-4.89, 3.08, 51.92], [-7.34, 3.08, 51.84], [-2.44, 3.08, 51.85], [-4.89, 4.76, 50.09], [-4.89, 1.41, 50.09], [-0.01, 4.83, 49.94], [-0.01, 1.33, 49.95], [-7.27, 3.08, 48.2], [-2.5, 3.08, 48.2], [-0.01, 6.53, 48.18], [-2.44, 6.53, 48.18], [-7.33, 6.53, 48.18], [-0.01, 1.34, 46.45], [-0.01, 4.82, 46.45], [-4.89, 1.37, 46.3], [-4.89, 4.79, 46.31], [-2.42, 6.53, 44.57], [-7.35, 6.53, 44.56], [-4.89, 3.08, 44.57], [-7.32, 3.09, 44.56], [-2.46, 3.08, 44.56], [-4.89, 4.79, 42.82], [-4.89, 1.38, 42.82], [-0.01, 4.82, 42.68], [-0.01, 1.34, 42.68], [-7.3, 3.08, 40.94], [-2.47, 3.09, 40.94], [-0.01, 6.53, 40.94], [-2.44, 6.53, 40.94], [-7.33, 6.53, 40.94], [-0.01, 1.34, 39.2], [-0.01, 4.82, 39.19], [-4.89, 1.37, 39.05], [-4.89, 4.79, 39.06], [-2.34, 6.53, 37.32], [-7.44, 6.53, 37.3], [-4.89, 3.08, 37.33], [-7.33, 3.09, 37.3], [-2.44, 3.08, 37.3], [-4.88, 4.8, 35.58], [-4.89, 1.34, 35.58], [-0.03, 5.0, 35.04], [-0.01, 1.43, 35.18], [-7.25, 3.06, 33.96], [-2.53, 3.04, 33.94], [-0.01, 6.72, 33.18], [-4.88, 3.82, 31.61], [-7.01, 6.39, 32.98], [-2.76, 6.43, 32.96], [-0.01, 3.88, 31.67]], "relaxed_positions_A": [[-2.44, 5.34, 6.92], [-4.88, 3.28, 8.24], [-4.88, 6.81, 8.27], [-2.44, 3.6, 8.28], [-2.44, 1.62, 9.8], [-2.44, 5.09, 10.11], [-4.88, 0.01, 11.69], [-4.88, 3.4, 11.71], [-2.44, 0.01, 11.71], [-2.44, 5.17, 13.4], [-2.44, 1.72, 13.4], [-4.88, 3.45, 15.13], [-4.88, 0.0, 15.13], [-2.44, 3.45, 15.13], [-2.44, 1.72, 16.85], [-2.44, 5.17, 16.85], [-4.88, 0.0, 18.57], [-4.88, 3.45, 18.57], [-2.44, 0.0, 18.57], [-2.44, 5.17, 20.3], [-2.44, 1.72, 20.3], [-4.88, 3.45, 22.02], [-4.88, 0.0, 22.02], [-2.44, 3.45, 22.02], [-2.44, 1.72, 23.75], [-2.44, 5.17, 23.75], [-4.88, 0.02, 25.47], [-4.88, 3.43, 25.42], [-2.44, 0.0, 25.41], [-2.44, 5.12, 27.13], [-2.42, 1.65, 27.36], [-4.88, 3.23, 29.01], [-4.88, 6.77, 28.74], [-2.45, 3.55, 28.8], [-2.54, 5.16, 30.54], [-7.32, 5.34, 6.92], [-9.75, 3.28, 8.24], [-0.0, 6.81, 8.27], [-7.32, 3.6, 8.28], [-7.31, 1.62, 9.8], [-7.31, 5.09, 10.11], [-9.75, 0.01, 11.69], [-0.0, 3.4, 11.71], [-7.32, 0.01, 11.71], [-7.32, 5.17, 13.4], [-7.32, 1.72, 13.4], [0.0, 3.45, 15.13], [0.0, 0.0, 15.13], [-7.32, 3.45, 15.13], [-7.32, 1.72, 16.85], [-7.32, 5.17, 16.85], [0.0, 0.0, 18.57], [0.0, 3.45, 18.57], [-7.32, 0.0, 18.57], [-7.32, 5.17, 20.3], [-7.32, 1.72, 20.3], [0.0, 3.45, 22.02], [0.0, 0.0, 22.02], [-7.32, 3.45, 22.02], [-7.32, 1.72, 23.75], [-7.32, 5.17, 23.75], [-9.75, 0.01, 25.48], [-0.0, 3.43, 25.42], [-7.32, 0.0, 25.41], [-7.32, 5.12, 27.13], [-7.33, 1.65, 27.36], [-9.76, 3.3, 29.05], [-0.0, 6.79, 28.81], [-7.31, 3.55, 28.8], [-7.22, 5.16, 30.54], [-4.89, 1.31, 53.5], [-4.89, 4.83, 53.51], [-2.55, 6.52, 51.63], [-7.22, 6.52, 51.62], [-4.89, 3.07, 51.87], [-7.34, 3.07, 51.79], [-2.44, 3.07, 51.8], [-4.89, 4.75, 50.04], [-4.88, 1.4, 50.04], [-0.01, 4.82, 49.89], [-0.01, 1.32, 49.89], [-7.27, 3.07, 48.15], [-2.5, 3.07, 48.15], [-0.01, 6.52, 48.13], [-2.44, 6.52, 48.13], [-7.33, 6.52, 48.13], [-0.01, 1.33, 46.4], [-0.01, 4.81, 46.4], [-4.89, 1.36, 46.25], [-4.89, 4.78, 46.26], [-2.42, 6.52, 44.51], [-7.35, 6.52, 44.51], [-4.89, 3.07, 44.51], [-7.32, 3.08, 44.51], [-2.46, 3.07, 44.51], [-4.89, 4.78, 42.77], [-4.89, 1.37, 42.77], [-0.01, 4.81, 42.63], [-0.01, 1.33, 42.63], [-7.3, 3.07, 40.89], [-2.47, 3.07, 40.89], [-0.01, 6.52, 40.89], [-2.44, 6.52, 40.89], [-7.33, 6.52, 40.89], [-0.01, 1.33, 39.14], [-0.01, 4.81, 39.14], [-4.89, 1.36, 39.0], [-4.89, 4.78, 39.0], [-2.32, 6.52, 37.18], [-7.45, 6.52, 37.18], [-4.89, 3.07, 37.28], [-7.33, 3.07, 37.27], [-2.44, 3.07, 37.27], [-4.89, 4.78, 35.54], [-4.89, 1.33, 35.55], [-0.01, 4.96, 35.05], [-0.01, 1.41, 35.22], [-7.26, 3.02, 33.9], [-2.52, 3.01, 33.9], [-0.01, 6.7, 33.19], [-4.88, 3.82, 31.64], [-7.02, 6.37, 33.05], [-2.75, 6.38, 33.05], [-0.01, 3.9, 31.7]], "largest_force_eV_per_A": 0.042}, "notes_on_the_results": {"warnings": ["Ca₃BiN's bare levels, and so the dipole, are those of its partly filled plane, and may be far from a real surface's. So may the line-up, where the crystals hardly bond.", "Rb₂SnCl₆'s bare levels, and so the dipole, are those of its partly filled plane, and may be far from a real surface's. So may the line-up, where the crystals hardly bond.", "In r²SCAN's narrower gaps the two crystals' bands overlap, so charge that passes between them may make the offsets too small.", "The joined cell has rearranged, moving an atom of Cl in Rb₂SnCl₆ by 4.2 Å, and another search could end elsewhere.", "The crystals have begun to react or mix, and the values include that. These atoms have lost at least half of their shortest bonds to their own crystal, and are bonded to the other: 1 Cl of Rb₂SnCl₆ (from Sn to Ca).", "The comparison with measurements had no search of the whole zone, and took every spin–orbit shift from r²SCAN, so it doesn't test how the edges of Ca₃BiN are found here."]}, "run_times": ["structure search with the learned potential PET-MAD and D3 (124 atoms): 346 s on 16 vCPUs (AMD EPYC).", "r²SCAN+rVV10 potentials and edges of a bulk crystal in our DFT code, 2 runs (5 to 9 atoms): 5 to 10 s each on 16 vCPUs (AMD EPYC).", "HSE06 band edges of a bulk crystal in our DFT code, 2 runs (5 to 9 atoms): 7 s each on 16 vCPUs (AMD EPYC).", "r²SCAN+rVV10 relaxation of a slab in our DFT code, 3 runs (54 to 124 atoms): 25 to 189 s each on 16 vCPUs (AMD EPYC).", "r²SCAN+rVV10 single point of a slab in our DFT code, 3 runs (54 to 124 atoms): 25 to 196 s each on 16 vCPUs (AMD EPYC).", "HSE06 band edges of Ca₃BiN, at listed points and over the zone, in our DFT code (5 atoms): 8 s on 16 vCPUs (AMD EPYC).", "HSE06 band edges of Ca₃BiN over the zone, without and with spin–orbit coupling, each started from r²SCAN, in our DFT code (5 atoms): 58 s on 16 vCPUs (Intel Xeon).", "HSE06 band edges of Rb₂SnCl₆, at listed points and over the zone, in our DFT code (9 atoms): 15 s on 16 vCPUs (Intel Xeon)."]}